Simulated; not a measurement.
{"formula": "Y2ZnO4", "space_group": "C2/m", "property": "effective masses", "method": {"name": "r²SCAN without spin–orbit coupling or phonons, as the bare bands' conductivity masses, averaged over each edge's carriers at 300 K", "program": "The DFT code and BoltzTraP2 26.3.1", "known_error": "In our tests against HSE06 with spin–orbit coupling, r²SCAN's mean masses were 8% off for the electrons of 12 semiconductors and 13% off for the holes of nine, which were mostly too light."}, "notes": ["A carrier's mass is the harmonic mean over directions.", "The distance to the next band is the least at one k-point, among the states within 0.1 eV of the edge.", "The remaining notes are on the crystal's structure and ground state.", "The gap in r²SCAN is typically 20 to 30% too narrow, by our tests."], "values": {"electron_mass_mₑ": 0.59, "electron_masses_by_direction_mₑ": {"at 11° from c": 0.57, "along b": 0.58, "at 11° from the normal to the bc plane": 0.64}, "electron_density_of_states_mass_mₑ": 0.58, "effective_density_of_conduction_states_at_300_K_per_cm3": 1.1e+19, "conduction_bottom_at": "Γ", "distance_to_the_next_conduction_band_eV": 1.52, "hole_mass_mₑ": 2.1, "hole_masses_by_direction_mₑ": {"at 8° from a": 1.1, "along b": 2.6, "at 8° from the normal to the ab plane": 6.8}, "hole_density_of_states_mass_mₑ": 2.4, "effective_density_of_valence_states_at_300_K_per_cm3": 9.4e+19, "valence_top_at": "Γ", "distance_to_the_next_valence_band_eV": 0.21}, "structure": {"cell": {"a": 13.357, "b": 3.541, "c": 9.724, "beta": 121.08}, "sites": [["Y", "4i", 0.1132, 0, 0.4517], ["Y", "4i", 0.3433, 0, 0.1874], ["Zn", "4i", 0.349, 0, 0.7898], ["O", "4i", 0.0809, 0, 0.6544], ["O", "4i", 0.2548, 0, 0.3677], ["O", "4i", 0.298, 0, 0.9326], ["O", "4i", 0.4546, 0, 0.7211]], "relaxed_in": "r²SCAN", "starting_structure": "a guess, made by putting other elements into another crystal's structure, and relaxing or resizing it with learned potentials"}, "ground_state": {"method": "r²SCAN", "program": "dft", "energy_above_hull_meV_per_atom": 63, "magnetic_order": "none"}, "run_times": {"this_property": ["r²SCAN single point with band energies, 5 runs (14 atoms, 54 k-points): from 6 s (bands at 85 k-points) to 10 s (bands at 320 k-points) on 16 vCPUs (AMD EPYC), summing to 43 s.", "BoltzTraP2, band interpolation and Boltzmann transport (14 atoms, 4 bands, 548 irreducible k-points): 9 s on 4 vCPUs (AMD EPYC).", "Together these used 12 vCPU-minutes."]}}